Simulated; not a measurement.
{"series": "Selective deposition: Ru(tmm)(CO)₃ [tricarbonyl(trimethylenemethane)ruthenium] on a layer of each inhibitor on bare Ru(0001)", "what_changes": "the inhibitor", "about": "These values are gathered from the members' own records, and the series may have further members that aren't given here. A pair of members is compared in the methods that have both. The methods disagree on it if two put it in opposite orders, each by more than any stated margin, and it's otherwise too close to tell if one is within that margin. Signs are counted likewise. A percentage is null where the mean size is within the margin. Agreement between methods doesn't show that they're right.", "quantities": [{"quantity": "the whole precursor's adsorption energy on the full layer, in eV", "methods_and_checks": ["Plane-wave PAW DFT on slabs in the DFT code. Learned potentials proposed the structures, r²SCAN+rVV10 converged them, and any other method is a single point on those. Energies have no zero-point terms. Each member has the fastest of its searched reactions, by transition-state theory at 250 °C and 10 Pa, so the sort can change along the series. A product can fall back until its by-product leaves, or until a further step uses it up, which is assumed to take a second. An H atom that splits off an arriving molecule on a metal is assumed not to return. The layer is one packing in a small periodic cell, on an ideal slab, and a missing molecule repeats in every cell. A real layer has a range of gaps, and boundaries and dirt, and can spread aside to make room. A co-reactant can also change it, as by hydrolysing a silane's remaining ligands. So these numbers don't say whether a real film grows. No barrier in a layer has been checked against a measurement. Forty cases on layers were searched again, from another seed and with twice the effort. In r²SCAN+rVV10, 76 bound states moved by 0.06 eV on average (5% of the binding), and three were lower by 0.2 to 0.9 eV. 126 reactions' tops moved by 0.15 eV (13% of their mean distance from the gas's level): 12 were lower by 0.2 to 1.3 eV, and 14 higher by 0.2 to 1.0. So the fastest rate at 250 °C moved over a hundredfold on 17 of 75 faces. Both searches share their potentials and their rules for sites, and can miss the same path. These are calculated steps on ideal slabs, and no forecast of whether or where a film grows, even where the methods agree. A rule that we built on such steps called 22 of 50 published cases of selective deposition rightly (44%), where always saying “no selectivity” gets 25."], "members": [{"member": "APTES [(3-aminopropyl)triethoxysilane]", "note": "It binds more strongly beyond a barrier to its entry.", "r²SCAN+rVV10": -0.61, "rev-vdW-DF2": -0.48, "optB88-vdW": -0.74}, {"member": "AcOH [acetic acid]", "r²SCAN+rVV10": -0.39, "rev-vdW-DF2": -0.3, "optB88-vdW": -0.48}, {"member": "BuCHCH₂ [1-hexene]", "r²SCAN+rVV10": -0.55, "rev-vdW-DF2": -0.44, "optB88-vdW": -0.73}, {"member": "BuCN [pentanenitrile]", "r²SCAN+rVV10": -0.73, "rev-vdW-DF2": -0.61, "optB88-vdW": -0.85}, {"member": "BuNH₂ [butylamine]", "note": "It binds more strongly beyond a barrier to its entry.", "r²SCAN+rVV10": -0.63, "rev-vdW-DF2": -0.53, "optB88-vdW": -0.81}, {"member": "BuSH [butanethiol]", "r²SCAN+rVV10": -0.4, "rev-vdW-DF2": -0.31, "optB88-vdW": -0.5}, {"member": "CF₃COOH [trifluoroacetic acid]", "r²SCAN+rVV10": -0.36, "rev-vdW-DF2": -0.27, "optB88-vdW": -0.45}, {"member": "CF₃C₂H₄SH [3,3,3-trifluoropropanethiol]", "r²SCAN+rVV10": -0.31, "rev-vdW-DF2": -0.23, "optB88-vdW": -0.39}, {"member": "C₆H₆ [benzene]", "r²SCAN+rVV10": -0.54, "rev-vdW-DF2": -0.43, "optB88-vdW": -0.62}, {"member": "EtI [iodoethane]", "rev-vdW-DF2": -0.54, "optB88-vdW": -0.72}, {"member": "EtOH [ethanol]", "note": "It binds more strongly beyond a barrier to its entry.", "r²SCAN+rVV10": -0.47, "rev-vdW-DF2": -0.37, "optB88-vdW": -0.57}, {"member": "Et₂S [diethyl sulfide]", "rev-vdW-DF2": -0.59, "optB88-vdW": -0.83}, {"member": "Et₂S₂ [diethyl disulfide]", "r²SCAN+rVV10": -0.42, "rev-vdW-DF2": -0.35}, {"member": "FC₆H₄NH₂ [4-fluoroaniline]", "r²SCAN+rVV10": -0.71, "rev-vdW-DF2": -0.56, "optB88-vdW": -0.79}, {"member": "HBpin [pinacolborane]", "r²SCAN+rVV10": -0.5, "rev-vdW-DF2": -0.36, "optB88-vdW": -0.54}, {"member": "HexSH [hexanethiol]", "r²SCAN+rVV10": -0.32, "rev-vdW-DF2": -0.25, "optB88-vdW": -0.41}, {"member": "Hthd [2,2,6,6-tetramethyl-3,5-heptanedione (enol)]", "r²SCAN+rVV10": -0.6, "rev-vdW-DF2": -0.46, "optB88-vdW": -0.73}, {"member": "MeSH [methanethiol]", "r²SCAN+rVV10": -0.56, "rev-vdW-DF2": -0.29, "optB88-vdW": -0.4}, {"member": "MeSO₃H [methanesulfonic acid]", "r²SCAN+rVV10": -0.41, "rev-vdW-DF2": -0.32, "optB88-vdW": -0.52}, {"member": "OctPO₃H₂ [octylphosphonic acid]", "rev-vdW-DF2": -0.3, "optB88-vdW": -0.47}, {"member": "OctSH [1-octanethiol]", "r²SCAN+rVV10": -0.32, "rev-vdW-DF2": -0.26, "optB88-vdW": -0.42}, {"member": "PhCOOH [benzoic acid]", "r²SCAN+rVV10": -0.66, "rev-vdW-DF2": -0.53, "optB88-vdW": -0.73}, {"member": "PhNMe₂ [N,N-dimethylaniline]", "r²SCAN+rVV10": -0.61, "rev-vdW-DF2": -0.47}, {"member": "PhPO₃H₂ [phenylphosphonic acid]", "r²SCAN+rVV10": -0.67, "rev-vdW-DF2": -0.55, "optB88-vdW": -0.75}, {"member": "PhSH [benzenethiol]", "r²SCAN+rVV10": -0.63, "optB88-vdW": -0.69}, {"member": "Si(nBu)(OH)₃ [butyltrihydroxysilane]", "r²SCAN+rVV10": -0.42, "rev-vdW-DF2": -0.33, "optB88-vdW": -0.54}, {"member": "Si(nPr)(OMe)₃ [trimethoxy(propyl)silane]", "r²SCAN+rVV10": -0.55, "rev-vdW-DF2": -0.41, "optB88-vdW": -0.65}, {"member": "Si(nPr)Cl₃ [trichloro(propyl)silane]", "r²SCAN+rVV10": -1.41, "rev-vdW-DF2": -1.09, "optB88-vdW": -1.16}, {"member": "SiMe₂(C₂H₄CF₃)(NMe₂) [(dimethylamino)dimethyl(3,3,3-trifluoropropyl)silane]", "note": "No sound bound state of the whole precursor was found."}, {"member": "SiMe₂(NMe₂)₂ [bis(dimethylamino)dimethylsilane]", "rev-vdW-DF2": -0.39, "optB88-vdW": -0.63}, {"member": "SiMe₂(nBu)(NMe₂) [butyl(dimethylamino)dimethylsilane]", "note": "It binds more strongly beyond a barrier to its entry.", "r²SCAN+rVV10": -0.67, "rev-vdW-DF2": -0.57, "optB88-vdW": -0.84}, {"member": "SiMe₂(nOct)(NMe₂) [(dimethylamino)dimethyl(octyl)silane]", "note": "It binds more strongly beyond a barrier to its entry.", "r²SCAN+rVV10": -1.01, "rev-vdW-DF2": -0.83, "optB88-vdW": -1.17}, {"member": "SiMe₂(tBu)(NMe₂) [(tert-butyl)(dimethylamino)dimethylsilane]", "note": "It binds more strongly beyond a barrier to its entry.", "r²SCAN+rVV10": -0.63, "rev-vdW-DF2": -0.54, "optB88-vdW": -0.79}, {"member": "SiMe₂Cl₂ [dichlorodimethylsilane]", "note": "No sound bound state of the whole precursor was found."}, {"member": "SiMe₃(NMe₂) [(dimethylamino)trimethylsilane]", "note": "It binds more strongly beyond a barrier to its entry.", "r²SCAN+rVV10": -0.45, "rev-vdW-DF2": -0.33, "optB88-vdW": -0.55}, {"member": "acetone", "note": "It binds more strongly beyond a barrier to its entry.", "r²SCAN+rVV10": -0.72, "rev-vdW-DF2": -0.61, "optB88-vdW": -0.85}, {"member": "aniline", "rev-vdW-DF2": -3.33, "optB88-vdW": -3.19}, {"member": "benzaldehyde", "r²SCAN+rVV10": -0.76, "rev-vdW-DF2": -0.61, "optB88-vdW": -0.86}, {"member": "benzotriazole", "r²SCAN+rVV10": -0.83, "rev-vdW-DF2": -0.66, "optB88-vdW": -0.88}, {"member": "butanal", "r²SCAN+rVV10": -0.61, "rev-vdW-DF2": -0.52, "optB88-vdW": -0.73}, {"member": "hexyne [3-hexyne]", "r²SCAN+rVV10": -0.45, "optB88-vdW": -0.52}, {"member": "iPrOH [isopropanol]", "r²SCAN+rVV10": -0.49, "rev-vdW-DF2": -0.36, "optB88-vdW": -0.59}, {"member": "imidazole", "r²SCAN+rVV10": -0.64, "rev-vdW-DF2": -0.58, "optB88-vdW": -0.78}, {"member": "phenol", "r²SCAN+rVV10": -0.63, "optB88-vdW": -0.7}, {"member": "pyridine", "r²SCAN+rVV10": -0.44, "rev-vdW-DF2": -0.37, "optB88-vdW": -0.56}, {"member": "tBuCOOH [pivalic acid]", "r²SCAN+rVV10": -0.62, "rev-vdW-DF2": -0.5, "optB88-vdW": -0.77}, {"member": "thiophene", "r²SCAN+rVV10": -0.86, "rev-vdW-DF2": -0.7, "optB88-vdW": -0.9}, {"member": "toluidine [p-toluidine]", "note": "It binds more strongly beyond a barrier to its entry.", "r²SCAN+rVV10": -0.6, "rev-vdW-DF2": -0.43, "optB88-vdW": -0.63}]}, {"quantity": "the energy of the fastest reaction's top on the full layer, from the reactants, in eV", "methods_and_checks": ["Plane-wave PAW DFT on slabs in the DFT code. Learned potentials proposed the structures, r²SCAN+rVV10 converged them, and any other method is a single point on those. Energies have no zero-point terms. Each member has the fastest of its searched reactions, by transition-state theory at 250 °C and 10 Pa, so the sort can change along the series. A product can fall back until its by-product leaves, or until a further step uses it up, which is assumed to take a second. An H atom that splits off an arriving molecule on a metal is assumed not to return. The layer is one packing in a small periodic cell, on an ideal slab, and a missing molecule repeats in every cell. A real layer has a range of gaps, and boundaries and dirt, and can spread aside to make room. A co-reactant can also change it, as by hydrolysing a silane's remaining ligands. So these numbers don't say whether a real film grows. No barrier in a layer has been checked against a measurement. Forty cases on layers were searched again, from another seed and with twice the effort. In r²SCAN+rVV10, 76 bound states moved by 0.06 eV on average (5% of the binding), and three were lower by 0.2 to 0.9 eV. 126 reactions' tops moved by 0.15 eV (13% of their mean distance from the gas's level): 12 were lower by 0.2 to 1.3 eV, and 14 higher by 0.2 to 1.0. So the fastest rate at 250 °C moved over a hundredfold on 17 of 75 faces. Both searches share their potentials and their rules for sites, and can miss the same path. These are calculated steps on ideal slabs, and no forecast of whether or where a film grows, even where the methods agree. A rule that we built on such steps called 22 of 50 published cases of selective deposition rightly (44%), where always saying “no selectivity” gets 25."], "members": [{"member": "APTES [(3-aminopropyl)triethoxysilane]", "note": "Ru(tmm)(CO)₃ → C₇H₅O₃Ru* + H*, by C–H scission.", "r²SCAN+rVV10": -0.21, "rev-vdW-DF2": 0.09, "optB88-vdW": -0.05}, {"member": "AcOH [acetic acid]", "note": "[C₂H₃O₂]* + Ru(tmm)(CO)₃ → [C₂H₃O₂]Ru(tmm)(CO)₂* + CO, where the inhibitor's group is in square brackets.", "r²SCAN+rVV10": 1.99, "rev-vdW-DF2": 2.05, "optB88-vdW": 1.78}, {"member": "BuCHCH₂ [1-hexene]", "note": "Ru(tmm)(CO)₃ → Ru(tmm)(CO)₂* + CO*. Its top is a constrained structure, and no saddle. Somewhere on its path inhibitors have moved across the face, with no barrier calculated for that.", "r²SCAN+rVV10": 0.06, "rev-vdW-DF2": 0.41, "optB88-vdW": 0.25}, {"member": "BuCN [pentanenitrile]", "note": "Ru(tmm)(CO)₃ → C₇H₅O₃Ru* + H*, by C–H scission.", "r²SCAN+rVV10": 0.36, "rev-vdW-DF2": 0.6, "optB88-vdW": 0.4}, {"member": "BuNH₂ [butylamine]", "note": "Ru(tmm)(CO)₃ → C₇H₅O₃Ru* + H*, by C–H scission. Somewhere on its path inhibitors have moved across the face, with no barrier calculated for that.", "r²SCAN+rVV10": -0.3, "rev-vdW-DF2": -0.01, "optB88-vdW": -0.08}, {"member": "BuSH [butanethiol]", "note": "Ru(tmm)(CO)₃ → Ru(tmm)(CO)₂* + CO*. Its top is a constrained structure, and no saddle. Somewhere on its path inhibitors have moved across the face, with no barrier calculated for that.", "rev-vdW-DF2": 4.43, "optB88-vdW": 4.35}, {"member": "CF₃COOH [trifluoroacetic acid]", "note": "[C₂F₃O₂]* + Ru(tmm)(CO)₃ → [C₂F₃O₂]Ru(tmm)(CO)₂* + CO, where the inhibitor's group is in square brackets.", "r²SCAN+rVV10": 2.73, "rev-vdW-DF2": 3.05, "optB88-vdW": 2.57}, {"member": "CF₃C₂H₄SH [3,3,3-trifluoropropanethiol]", "note": "Ru(tmm)(CO)₃ → Ru(tmm)(CO)₂* + CO*. Its top is a constrained structure, and no saddle. Somewhere on its path inhibitors have moved across the face, with no barrier calculated for that.", "r²SCAN+rVV10": 5.39, "rev-vdW-DF2": 5.9, "optB88-vdW": 5.8}, {"member": "C₆H₆ [benzene]", "note": "Ru(tmm)(CO)₃ → C₇H₅O₃Ru* + H*, by C–H scission. Its top is a constrained structure, and no saddle. Somewhere on its path inhibitors have moved across the face, with no barrier calculated for that. Somewhere on its path other bonds changed too, or an inhibitor was pushed up.", "r²SCAN+rVV10": 0.7, "rev-vdW-DF2": 0.73, "optB88-vdW": 0.25}, {"member": "EtI [iodoethane]", "note": "Ru(tmm)(CO)₃ → C₇H₅O₃Ru* + H*, by C–H scission.", "r²SCAN+rVV10": 0.64, "rev-vdW-DF2": 0.79, "optB88-vdW": 0.75}, {"member": "EtOH [ethanol]", "note": "Ru(tmm)(CO)₃ → C₇H₅O₃Ru* + H*, by C–H scission. Somewhere on its path inhibitors have moved across the face, with no barrier calculated for that.", "r²SCAN+rVV10": 0.71, "rev-vdW-DF2": 0.96, "optB88-vdW": 0.83}, {"member": "Et₂S [diethyl sulfide]", "note": "Ru(tmm)(CO)₃ → C₇H₅O₃Ru* + H*, by C–H scission. Its top is a constrained structure, and no saddle. Somewhere on its path inhibitors have moved across the face, with no barrier calculated for that.", "r²SCAN+rVV10": 0.4, "rev-vdW-DF2": 0.69, "optB88-vdW": 0.32}, {"member": "Et₂S₂ [diethyl disulfide]", "note": "Ru(tmm)(CO)₃ → C₇H₅O₃Ru* + H*, by C–H scission. Somewhere on its path inhibitors have moved across the face, with no barrier calculated for that.", "rev-vdW-DF2": 0.78, "optB88-vdW": 0.55}, {"member": "FC₆H₄NH₂ [4-fluoroaniline]", "note": "Ru(tmm)(CO)₃ → C₇H₅O₃Ru* + H*, by C–H scission.", "r²SCAN+rVV10": 0.84, "rev-vdW-DF2": 1.08, "optB88-vdW": 1.0}, {"member": "HBpin [pinacolborane]", "note": "Ru(tmm)(CO)₃ → C₇H₅O₃Ru* + H*, by C–H scission. Its top is a constrained structure, and no saddle. Somewhere on its path inhibitors have moved across the face, with no barrier calculated for that.", "r²SCAN+rVV10": 1.11, "rev-vdW-DF2": 1.57, "optB88-vdW": 1.39}, {"member": "HexSH [hexanethiol]", "note": "Ru(tmm)(CO)₃ → Ru(tmm)(CO)₂* + CO*. Somewhere on its path inhibitors have moved across the face, with no barrier calculated for that.", "r²SCAN+rVV10": 1.82, "rev-vdW-DF2": 2.45, "optB88-vdW": 2.54}, {"member": "Hthd [2,2,6,6-tetramethyl-3,5-heptanedione (enol)]", "note": "[C₁₁H₁₉O₂]* + Ru(tmm)(CO)₃ → [C₁₁H₁₉O₂]Ru(tmm)(CO)₂* + CO, where the inhibitor's group is in square brackets.", "r²SCAN+rVV10": 1.66, "rev-vdW-DF2": 1.58, "optB88-vdW": 1.22}, {"member": "MeSH [methanethiol]", "note": "[CH₃S]* + Ru(tmm)(CO)₃ → [CH₃S]Ru(tmm)(CO)₂* + CO, where the inhibitor's group is in square brackets.", "r²SCAN+rVV10": 1.4, "rev-vdW-DF2": 1.72, "optB88-vdW": 1.46}, {"member": "MeSO₃H [methanesulfonic acid]", "note": "[CH₃O₃S]* + Ru(tmm)(CO)₃ → [CH₃O₃S]Ru(tmm)(CO)₂* + CO, where the inhibitor's group is in square brackets. Its product has a RuC₇H₉SO₅ with no bond to the face or the layer. Whether that would stay wasn't calculated.", "rev-vdW-DF2": 1.27, "optB88-vdW": 1.0}, {"member": "OctPO₃H₂ [octylphosphonic acid]", "note": "[C₈H₁₉O₃P]* + Ru(tmm)(CO)₃ → [C₈H₁₉O₃P]Ru(tmm)(CO)₂* + CO, where the inhibitor's group is in square brackets. Its top is a constrained structure, and no saddle. ", "r²SCAN+rVV10": 3.78, "rev-vdW-DF2": 3.37, "optB88-vdW": 3.6}, {"member": "OctSH [1-octanethiol]", "note": "[C₈H₁₇S]* + Ru(tmm)(CO)₃ → [C₈H₁₇S]Ru(tmm)(CO)₂* + CO, where the inhibitor's group is in square brackets. Its top is a constrained structure, and no saddle.", "r²SCAN+rVV10": 3.03, "rev-vdW-DF2": 3.52, "optB88-vdW": 3.52}, {"member": "PhCOOH [benzoic acid]", "note": "[C₇H₅O₂]* + Ru(tmm)(CO)₃ → [C₇H₅O₂]Ru(tmm)(CO)₂* + CO, where the inhibitor's group is in square brackets.", "r²SCAN+rVV10": 1.21, "rev-vdW-DF2": 1.32, "optB88-vdW": 1.02}, {"member": "PhNMe₂ [N,N-dimethylaniline]", "note": "Ru(tmm)(CO)₃ → Ru(tmm)(CO)₂* + CO*. Its top is a constrained structure, and no saddle. Somewhere on its path inhibitors have moved across the face, with no barrier calculated for that.", "r²SCAN+rVV10": 0.61, "rev-vdW-DF2": 0.96, "optB88-vdW": 0.77}, {"member": "PhPO₃H₂ [phenylphosphonic acid]", "note": "[C₆H₆O₃P]* + Ru(tmm)(CO)₃ → [C₆H₆O₃P]Ru(tmm)(CO)₂* + CO, where the inhibitor's group is in square brackets.", "r²SCAN+rVV10": 1.02, "rev-vdW-DF2": 1.1, "optB88-vdW": 0.88}, {"member": "PhSH [benzenethiol]", "note": "Ru(tmm)(CO)₃ → C₇H₅O₃Ru* + H*, by C–H scission. Somewhere on its path inhibitors have moved across the face, with no barrier calculated for that.", "r²SCAN+rVV10": 0.55, "rev-vdW-DF2": 0.7, "optB88-vdW": 0.63}, {"member": "Si(nBu)(OH)₃ [butyltrihydroxysilane]", "note": "Ru(tmm)(CO)₃ → C₇H₅O₃Ru* + H*, by C–H scission. Its top is a constrained structure, and no saddle. Somewhere on its path inhibitors have moved across the face, with no barrier calculated for that.", "r²SCAN+rVV10": 3.39, "rev-vdW-DF2": 3.9}, {"member": "Si(nPr)(OMe)₃ [trimethoxy(propyl)silane]", "note": "Ru(tmm)(CO)₃ → C₇H₅O₃Ru* + H*, by C–H scission. Somewhere on its path inhibitors have moved across the face, with no barrier calculated for that.", "r²SCAN+rVV10": 0.14, "rev-vdW-DF2": 0.43, "optB88-vdW": 0.27}, {"member": "Si(nPr)Cl₃ [trichloro(propyl)silane]", "note": "Ru(tmm)(CO)₃ → Ru(tmm)(CO)₂* + CO*. Somewhere on its path inhibitors have moved across the face, with no barrier calculated for that.", "r²SCAN+rVV10": -3.23, "rev-vdW-DF2": -2.75, "optB88-vdW": -2.68}, {"member": "SiMe₂(NMe₂)₂ [bis(dimethylamino)dimethylsilane]", "note": "Ru(tmm)(CO)₃ → C₇H₅O₃Ru* + H*, by C–H scission. Somewhere on its path inhibitors have moved across the face, with no barrier calculated for that.", "r²SCAN+rVV10": 0.32, "rev-vdW-DF2": 0.67, "optB88-vdW": 0.6}, {"member": "SiMe₂(nBu)(NMe₂) [butyl(dimethylamino)dimethylsilane]", "note": "Ru(tmm)(CO)₃ → Ru(tmm)(CO)₂* + CO*. Its top is a constrained structure, and no saddle. Somewhere on its path inhibitors have moved across the face, with no barrier calculated for that.", "r²SCAN+rVV10": -0.08, "rev-vdW-DF2": 0.08, "optB88-vdW": -0.37}, {"member": "SiMe₂(nOct)(NMe₂) [(dimethylamino)dimethyl(octyl)silane]", "note": "Ru(tmm)(CO)₃ → Ru(tmm)(CO)₃*, between the inhibitors. Its top is a constrained structure, and no saddle.", "r²SCAN+rVV10": -0.33, "rev-vdW-DF2": -0.16, "optB88-vdW": -0.62}, {"member": "SiMe₂(tBu)(NMe₂) [(tert-butyl)(dimethylamino)dimethylsilane]", "note": "Ru(tmm)(CO)₃ → C₇H₅O₃Ru* + H*, by C–H scission. Somewhere on its path inhibitors have moved across the face, with no barrier calculated for that.", "r²SCAN+rVV10": 0.76, "rev-vdW-DF2": 1.14, "optB88-vdW": 1.01}, {"member": "SiMe₃(NMe₂) [(dimethylamino)trimethylsilane]", "note": "Ru(tmm)(CO)₃ → Ru(tmm)(CO)₂* + CO*. Its top is a constrained structure, and no saddle. Somewhere on its path inhibitors have moved across the face, with no barrier calculated for that.", "r²SCAN+rVV10": 0.61, "rev-vdW-DF2": 0.97, "optB88-vdW": 0.58}, {"member": "acetone", "note": "Ru(tmm)(CO)₃ → Ru(tmm)(CO)₂* + CO*. Its top is a constrained structure, and no saddle. Somewhere on its path inhibitors have moved across the face, with no barrier calculated for that.", "r²SCAN+rVV10": -0.25, "rev-vdW-DF2": -0.01, "optB88-vdW": -0.33}, {"member": "aniline", "note": "Ru(tmm)(CO)₃ → Ru(tmm)(CO)₂* + CO*.", "r²SCAN+rVV10": -3.72, "rev-vdW-DF2": -3.21, "optB88-vdW": -3.06}, {"member": "benzaldehyde", "note": "[C₇H₅O]* + Ru(tmm)(CO)₃ → [C₇H₅O]Ru(tmm)(CO)₂* + CO, where the inhibitor's group is in square brackets.", "r²SCAN+rVV10": 1.02, "rev-vdW-DF2": 1.16, "optB88-vdW": 0.84}, {"member": "benzotriazole", "note": "Ru(tmm)(CO)₃ → Ru(tmm)(CO)₂* + CO*. Its top is a constrained structure, and no saddle. Somewhere on its path inhibitors have moved across the face, with no barrier calculated for that.", "r²SCAN+rVV10": -2.14, "rev-vdW-DF2": -1.69, "optB88-vdW": -1.88}, {"member": "butanal", "note": "Ru(tmm)(CO)₃ → C₇H₅O₃Ru* + H*, by C–H scission. Somewhere on its path inhibitors have moved across the face, with no barrier calculated for that.", "r²SCAN+rVV10": 0.52, "rev-vdW-DF2": 0.67, "optB88-vdW": 0.39}, {"member": "hexyne [3-hexyne]", "note": "Ru(tmm)(CO)₃ → C₇H₅O₃Ru* + H*, by C–H scission. Somewhere on its path inhibitors have moved across the face, with no barrier calculated for that.", "r²SCAN+rVV10": 1.45, "rev-vdW-DF2": 1.72, "optB88-vdW": 1.6}, {"member": "iPrOH [isopropanol]", "note": "Ru(tmm)(CO)₃ → C₇H₅O₃Ru* + H*, by C–H scission.", "r²SCAN+rVV10": 0.26, "rev-vdW-DF2": 0.72, "optB88-vdW": 0.7}, {"member": "imidazole", "note": "Ru(tmm)(CO)₃ → C₇H₅O₃Ru* + H*, by C–H scission. Somewhere on its path inhibitors have moved across the face, with no barrier calculated for that.", "r²SCAN+rVV10": 0.61, "rev-vdW-DF2": 0.77}, {"member": "phenol", "note": "[C₆H₅O]* + Ru(tmm)(CO)₃ → [C₆H₅O]Ru(tmm)(CO)₂* + CO, where the inhibitor's group is in square brackets.", "r²SCAN+rVV10": 1.21, "rev-vdW-DF2": 1.31, "optB88-vdW": 1.03}, {"member": "pyridine", "note": "Ru(tmm)(CO)₃ → C₇H₅O₃Ru* + H*, by C–H scission. Its top is a constrained structure, and no saddle.", "r²SCAN+rVV10": 4.12, "rev-vdW-DF2": 4.24, "optB88-vdW": 4.11}, {"member": "tBuCOOH [pivalic acid]", "note": "Ru(tmm)(CO)₃ → C₇H₅O₃Ru* + H*, by C–H scission. Its top is a constrained structure, and no saddle. Somewhere on its path inhibitors have moved across the face, with no barrier calculated for that.", "r²SCAN+rVV10": 1.0, "rev-vdW-DF2": 1.4, "optB88-vdW": 1.14}, {"member": "thiophene", "note": "Ru(tmm)(CO)₃ → Ru(tmm)(CO)₂* + CO*.", "r²SCAN+rVV10": -0.27, "rev-vdW-DF2": 0.02, "optB88-vdW": -0.13}, {"member": "toluidine [p-toluidine]", "note": "Ru(tmm)(CO)₃ → C₇H₅O₃Ru* + H*, by C–H scission. Somewhere on its path inhibitors have moved across the face, with no barrier calculated for that.", "r²SCAN+rVV10": 0.73, "rev-vdW-DF2": 0.97, "optB88-vdW": 0.97}]}, {"quantity": "the whole precursor's adsorption energy on the layer with one molecule missing, in eV", "methods_and_checks": ["Plane-wave PAW DFT on slabs in the DFT code. Learned potentials proposed the structures, r²SCAN+rVV10 converged them, and any other method is a single point on those. Energies have no zero-point terms. Each member has the fastest of its searched reactions, by transition-state theory at 250 °C and 10 Pa, so the sort can change along the series. A product can fall back until its by-product leaves, or until a further step uses it up, which is assumed to take a second. An H atom that splits off an arriving molecule on a metal is assumed not to return. The layer is one packing in a small periodic cell, on an ideal slab, and a missing molecule repeats in every cell. A real layer has a range of gaps, and boundaries and dirt, and can spread aside to make room. A co-reactant can also change it, as by hydrolysing a silane's remaining ligands. So these numbers don't say whether a real film grows. No barrier in a layer has been checked against a measurement. Forty cases on layers were searched again, from another seed and with twice the effort. In r²SCAN+rVV10, 76 bound states moved by 0.06 eV on average (5% of the binding), and three were lower by 0.2 to 0.9 eV. 126 reactions' tops moved by 0.15 eV (13% of their mean distance from the gas's level): 12 were lower by 0.2 to 1.3 eV, and 14 higher by 0.2 to 1.0. So the fastest rate at 250 °C moved over a hundredfold on 17 of 75 faces. Both searches share their potentials and their rules for sites, and can miss the same path. These are calculated steps on ideal slabs, and no forecast of whether or where a film grows, even where the methods agree. A rule that we built on such steps called 22 of 50 published cases of selective deposition rightly (44%), where always saying “no selectivity” gets 25."], "members": [{"member": "APTES [(3-aminopropyl)triethoxysilane]", "r²SCAN+rVV10": -1.14, "rev-vdW-DF2": -0.84}, {"member": "AcOH [acetic acid]", "r²SCAN+rVV10": -0.47, "rev-vdW-DF2": -0.32, "optB88-vdW": -0.59}, {"member": "BuCHCH₂ [1-hexene]", "note": "It binds more strongly beyond a barrier to its entry.", "r²SCAN+rVV10": -0.88, "rev-vdW-DF2": -0.63, "optB88-vdW": -1.01}, {"member": "BuCN [pentanenitrile]", "r²SCAN+rVV10": -3.35, "rev-vdW-DF2": -2.82, "optB88-vdW": -2.81}, {"member": "BuNH₂ [butylamine]", "r²SCAN+rVV10": -3.99, "rev-vdW-DF2": -3.39, "optB88-vdW": -3.25}, {"member": "BuSH [butanethiol]", "r²SCAN+rVV10": -0.52, "rev-vdW-DF2": -0.46, "optB88-vdW": -0.69}, {"member": "CF₃COOH [trifluoroacetic acid]", "r²SCAN+rVV10": -0.35, "rev-vdW-DF2": -0.25, "optB88-vdW": -0.44}, {"member": "CF₃C₂H₄SH [3,3,3-trifluoropropanethiol]", "r²SCAN+rVV10": -0.7, "rev-vdW-DF2": -0.58, "optB88-vdW": -0.84}, {"member": "C₆H₆ [benzene]", "r²SCAN+rVV10": -4.01, "rev-vdW-DF2": -3.5, "optB88-vdW": -3.44}, {"member": "EtI [iodoethane]", "r²SCAN+rVV10": -3.47, "rev-vdW-DF2": -2.89, "optB88-vdW": -2.72}, {"member": "EtOH [ethanol]", "note": "It binds more strongly beyond a barrier to its entry.", "r²SCAN+rVV10": -0.42, "rev-vdW-DF2": -0.33, "optB88-vdW": -0.53}, {"member": "Et₂S [diethyl sulfide]", "r²SCAN+rVV10": -3.7, "rev-vdW-DF2": -3.17, "optB88-vdW": -3.3}, {"member": "Et₂S₂ [diethyl disulfide]", "r²SCAN+rVV10": -1.55, "rev-vdW-DF2": -1.27, "optB88-vdW": -1.41}, {"member": "FC₆H₄NH₂ [4-fluoroaniline]", "note": "It binds more strongly beyond a barrier to its entry.", "r²SCAN+rVV10": -0.56, "rev-vdW-DF2": -0.21, "optB88-vdW": -0.26}, {"member": "HBpin [pinacolborane]", "r²SCAN+rVV10": -4.09, "rev-vdW-DF2": -3.43, "optB88-vdW": -3.33}, {"member": "HexSH [hexanethiol]", "r²SCAN+rVV10": -0.59, "rev-vdW-DF2": -0.5, "optB88-vdW": -0.79}, {"member": "Hthd [2,2,6,6-tetramethyl-3,5-heptanedione (enol)]", "r²SCAN+rVV10": -1.24, "rev-vdW-DF2": -0.98, "optB88-vdW": -1.19}, {"member": "MeSH [methanethiol]", "r²SCAN+rVV10": -0.62, "rev-vdW-DF2": -0.49}, {"member": "MeSO₃H [methanesulfonic acid]", "r²SCAN+rVV10": -0.66, "rev-vdW-DF2": -0.55, "optB88-vdW": -0.79}, {"member": "OctPO₃H₂ [octylphosphonic acid]", "r²SCAN+rVV10": -0.58, "rev-vdW-DF2": -0.55, "optB88-vdW": -0.84}, {"member": "OctSH [1-octanethiol]", "r²SCAN+rVV10": -0.38, "rev-vdW-DF2": -0.28, "optB88-vdW": -0.47}, {"member": "PhCOOH [benzoic acid]", "r²SCAN+rVV10": -4.01, "rev-vdW-DF2": -3.36, "optB88-vdW": -3.2}, {"member": "PhNMe₂ [N,N-dimethylaniline]", "r²SCAN+rVV10": -1.03, "rev-vdW-DF2": -0.73, "optB88-vdW": -0.77}, {"member": "PhPO₃H₂ [phenylphosphonic acid]", "r²SCAN+rVV10": -3.95, "rev-vdW-DF2": -3.36, "optB88-vdW": -3.21}, {"member": "PhSH [benzenethiol]", "r²SCAN+rVV10": -3.71, "rev-vdW-DF2": -3.14, "optB88-vdW": -2.97}, {"member": "Si(nBu)(OH)₃ [butyltrihydroxysilane]", "r²SCAN+rVV10": -0.56, "rev-vdW-DF2": -0.46, "optB88-vdW": -0.7}, {"member": "Si(nPr)(OMe)₃ [trimethoxy(propyl)silane]", "r²SCAN+rVV10": -1.09, "rev-vdW-DF2": -0.81, "optB88-vdW": -0.91}, {"member": "Si(nPr)Cl₃ [trichloro(propyl)silane]", "r²SCAN+rVV10": -3.81, "rev-vdW-DF2": -3.24, "optB88-vdW": -3.07}, {"member": "SiMe₂(C₂H₄CF₃)(NMe₂) [(dimethylamino)dimethyl(3,3,3-trifluoropropyl)silane]", "r²SCAN+rVV10": -1.28, "rev-vdW-DF2": -0.96, "optB88-vdW": -1.1}, {"member": "SiMe₂(NMe₂)₂ [bis(dimethylamino)dimethylsilane]", "r²SCAN+rVV10": -3.38, "rev-vdW-DF2": -2.74, "optB88-vdW": -2.5}, {"member": "SiMe₂(nBu)(NMe₂) [butyl(dimethylamino)dimethylsilane]", "r²SCAN+rVV10": -3.97, "rev-vdW-DF2": -3.32, "optB88-vdW": -3.26}, {"member": "SiMe₂(nOct)(NMe₂) [(dimethylamino)dimethyl(octyl)silane]", "note": "It binds more strongly beyond a barrier to its entry.", "r²SCAN+rVV10": -0.5, "rev-vdW-DF2": -0.35, "optB88-vdW": -0.57}, {"member": "SiMe₂(tBu)(NMe₂) [(tert-butyl)(dimethylamino)dimethylsilane]", "r²SCAN+rVV10": -3.33, "rev-vdW-DF2": -2.72, "optB88-vdW": -2.54}, {"member": "SiMe₂Cl₂ [dichlorodimethylsilane]", "note": "No sound bound state of the whole precursor was found, but a pose reacted as DFT relaxed it."}, {"member": "SiMe₃(NMe₂) [(dimethylamino)trimethylsilane]", "r²SCAN+rVV10": -3.9, "rev-vdW-DF2": -3.33, "optB88-vdW": -3.19}, {"member": "acetone", "note": "It binds more strongly beyond a barrier to its entry.", "rev-vdW-DF2": -0.65, "optB88-vdW": -0.95}, {"member": "aniline", "r²SCAN+rVV10": -4.12, "rev-vdW-DF2": -3.48, "optB88-vdW": -3.31}, {"member": "benzaldehyde", "note": "It binds more strongly beyond a barrier to its entry.", "r²SCAN+rVV10": -0.81, "rev-vdW-DF2": -0.65, "optB88-vdW": -0.87}, {"member": "benzotriazole", "r²SCAN+rVV10": -3.78, "rev-vdW-DF2": -3.09, "optB88-vdW": -2.83}, {"member": "butanal", "r²SCAN+rVV10": -0.65, "rev-vdW-DF2": -0.35, "optB88-vdW": -0.63}, {"member": "hexyne [3-hexyne]", "r²SCAN+rVV10": -0.55, "rev-vdW-DF2": -0.39, "optB88-vdW": -0.61}, {"member": "iPrOH [isopropanol]", "r²SCAN+rVV10": -3.17, "rev-vdW-DF2": -2.53, "optB88-vdW": -2.49}, {"member": "imidazole", "r²SCAN+rVV10": -0.82, "rev-vdW-DF2": -0.64, "optB88-vdW": -0.88}, {"member": "phenol", "r²SCAN+rVV10": -4.0, "rev-vdW-DF2": -3.44, "optB88-vdW": -3.35}, {"member": "pyridine", "r²SCAN+rVV10": -0.4, "rev-vdW-DF2": -0.25, "optB88-vdW": -0.47}, {"member": "tBuCOOH [pivalic acid]", "note": "It binds more strongly beyond a barrier to its entry.", "r²SCAN+rVV10": -0.56, "rev-vdW-DF2": -0.43, "optB88-vdW": -0.7}, {"member": "thiophene", "note": "It binds more strongly beyond a barrier to its entry.", "r²SCAN+rVV10": -0.85, "rev-vdW-DF2": -0.67, "optB88-vdW": -0.85}, {"member": "toluidine [p-toluidine]", "r²SCAN+rVV10": -4.01, "rev-vdW-DF2": -3.39, "optB88-vdW": -3.2}]}, {"quantity": "the energy of the fastest reaction's top on the layer with one molecule missing, from the reactants, in eV", "methods_and_checks": ["Plane-wave PAW DFT on slabs in the DFT code. Learned potentials proposed the structures, r²SCAN+rVV10 converged them, and any other method is a single point on those. Energies have no zero-point terms. Each member has the fastest of its searched reactions, by transition-state theory at 250 °C and 10 Pa, so the sort can change along the series. A product can fall back until its by-product leaves, or until a further step uses it up, which is assumed to take a second. An H atom that splits off an arriving molecule on a metal is assumed not to return. The layer is one packing in a small periodic cell, on an ideal slab, and a missing molecule repeats in every cell. A real layer has a range of gaps, and boundaries and dirt, and can spread aside to make room. A co-reactant can also change it, as by hydrolysing a silane's remaining ligands. So these numbers don't say whether a real film grows. No barrier in a layer has been checked against a measurement. Forty cases on layers were searched again, from another seed and with twice the effort. In r²SCAN+rVV10, 76 bound states moved by 0.06 eV on average (5% of the binding), and three were lower by 0.2 to 0.9 eV. 126 reactions' tops moved by 0.15 eV (13% of their mean distance from the gas's level): 12 were lower by 0.2 to 1.3 eV, and 14 higher by 0.2 to 1.0. So the fastest rate at 250 °C moved over a hundredfold on 17 of 75 faces. Both searches share their potentials and their rules for sites, and can miss the same path. These are calculated steps on ideal slabs, and no forecast of whether or where a film grows, even where the methods agree. A rule that we built on such steps called 22 of 50 published cases of selective deposition rightly (44%), where always saying “no selectivity” gets 25."], "members": [{"member": "APTES [(3-aminopropyl)triethoxysilane]", "note": "Ru(tmm)(CO)₃ → Ru(tmm)(CO)₂* + CO*. Its top is a constrained structure, and no saddle.", "r²SCAN+rVV10": -4.05, "rev-vdW-DF2": -3.41, "optB88-vdW": -3.3}, {"member": "AcOH [acetic acid]", "note": "Ru(tmm)(CO)₃ → C₇H₅O₃Ru* + H*, by C–H scission.", "r²SCAN+rVV10": 1.52, "rev-vdW-DF2": 1.83, "optB88-vdW": 1.74}, {"member": "BuCHCH₂ [1-hexene]", "note": "Ru(tmm)(CO)₃ → C₇H₅O₃Ru* + H*, by C–H scission.", "r²SCAN+rVV10": -0.23, "rev-vdW-DF2": 0.07, "optB88-vdW": -0.1}, {"member": "BuCN [pentanenitrile]", "note": "Ru(tmm)(CO)₃ → C₇H₅O₃Ru* + H*, by C–H scission.", "r²SCAN+rVV10": -2.87, "rev-vdW-DF2": -2.36, "optB88-vdW": -2.29}, {"member": "BuNH₂ [butylamine]", "note": "Ru(tmm)(CO)₃ → Ru(tmm)(CO)₂* + CO*.", "r²SCAN+rVV10": -3.88, "rev-vdW-DF2": -3.27, "optB88-vdW": -3.18}, {"member": "BuSH [butanethiol]", "note": "Ru(tmm)(CO)₃ → C₇H₅O₃Ru* + H*, by C–H scission.", "r²SCAN+rVV10": 0.56, "rev-vdW-DF2": 0.9, "optB88-vdW": 0.63}, {"member": "CF₃COOH [trifluoroacetic acid]", "note": "Ru(tmm)(CO)₃ → C₇H₅O₃Ru* + H*, by C–H scission. Its top is a constrained structure, and no saddle. Somewhere on its path inhibitors have moved across the face, with no barrier calculated for that.", "r²SCAN+rVV10": 1.56, "rev-vdW-DF2": 2.24, "optB88-vdW": 1.83}, {"member": "CF₃C₂H₄SH [3,3,3-trifluoropropanethiol]", "note": "[C₃H₄F₃S]* + Ru(tmm)(CO)₃ → [C₃H₄F₃S]Ru(tmm)(CO)₂* + CO, where the inhibitor's group is in square brackets. Its top is a constrained structure, and no saddle. Somewhere on its path other bonds changed too, or an inhibitor was pushed up.", "r²SCAN+rVV10": 0.81, "rev-vdW-DF2": 1.24, "optB88-vdW": 1.28}, {"member": "C₆H₆ [benzene]", "note": "Ru(tmm)(CO)₃ → Ru(tmm)(CO)₂* + CO*.", "r²SCAN+rVV10": -3.96, "rev-vdW-DF2": -3.43, "optB88-vdW": -3.37}, {"member": "EtI [iodoethane]", "note": "Ru(tmm)(CO)₃ → Ru(tmm)(CO)₂* + CO*. Its top is a constrained structure, and no saddle. Somewhere on its path inhibitors have moved across the face, with no barrier calculated for that.", "r²SCAN+rVV10": -3.11, "rev-vdW-DF2": -2.53, "optB88-vdW": -2.4}, {"member": "EtOH [ethanol]", "note": "[C₂H₅O]* + Ru(tmm)(CO)₃ → [C₂H₅O]Ru(tmm)(CO)₂* + CO, where the inhibitor's group is in square brackets. Its top is a constrained structure, and no saddle.", "r²SCAN+rVV10": -0.11, "rev-vdW-DF2": 0.2, "optB88-vdW": -0.08}, {"member": "Et₂S₂ [diethyl disulfide]", "note": "Ru(tmm)(CO)₃ → Ru(tmm)(CO)₂* + CO*. Its top is a constrained structure, and no saddle. Somewhere on its path inhibitors have moved across the face, with no barrier calculated for that.", "r²SCAN+rVV10": -3.34, "rev-vdW-DF2": -2.8, "optB88-vdW": -2.71}, {"member": "FC₆H₄NH₂ [4-fluoroaniline]", "note": "Ru(tmm)(CO)₃ → Ru(tmm)(CO)₂* + CO*. Its top is a constrained structure, and no saddle.", "r²SCAN+rVV10": -0.28, "rev-vdW-DF2": 0.06, "optB88-vdW": -0.19}, {"member": "HBpin [pinacolborane]", "note": "Ru(tmm)(CO)₃ → Ru(tmm)(CO)₂* + CO*. Its top is a constrained structure, and no saddle.", "r²SCAN+rVV10": -4.08, "rev-vdW-DF2": -3.48, "optB88-vdW": -3.4}, {"member": "HexSH [hexanethiol]", "note": "Ru(tmm)(CO)₃ → Ru(tmm)(CO)₂* + CO*. Its top is a constrained structure, and no saddle. Somewhere on its path inhibitors have moved across the face, with no barrier calculated for that.", "r²SCAN+rVV10": 0.46, "rev-vdW-DF2": 0.95, "optB88-vdW": 0.64}, {"member": "Hthd [2,2,6,6-tetramethyl-3,5-heptanedione (enol)]", "note": "Ru(tmm)(CO)₃ → Ru(tmm)(CO)₂* + CO*. Somewhere on its path inhibitors have moved across the face, with no barrier calculated for that.", "r²SCAN+rVV10": -4.0, "rev-vdW-DF2": -3.37, "optB88-vdW": -3.44}, {"member": "MeSH [methanethiol]", "note": "Ru(tmm)(CO)₃ → C₇H₅O₃Ru* + H*, by C–H scission, where the product has changes beyond this equation (1 more C–H bond parted). Somewhere on its path inhibitors have moved across the face, with no barrier calculated for that. Somewhere on its path other bonds changed too, or an inhibitor was pushed up.", "r²SCAN+rVV10": 0.11, "rev-vdW-DF2": 0.38, "optB88-vdW": 0.41}, {"member": "MeSO₃H [methanesulfonic acid]", "note": "[CH₃O₃S]* + Ru(tmm)(CO)₃ → [CH₃O₃S]Ru(tmm)(CO)₂* + CO, where the inhibitor's group is in square brackets.", "r²SCAN+rVV10": 0.9, "rev-vdW-DF2": 0.95, "optB88-vdW": 0.59}, {"member": "OctPO₃H₂ [octylphosphonic acid]", "note": "Ru(tmm)(CO)₃ → C₇H₅O₃Ru* + H*, by C–H scission. Its top is a constrained structure, and no saddle.", "r²SCAN+rVV10": 2.89, "rev-vdW-DF2": 3.23, "optB88-vdW": 3.06}, {"member": "OctSH [1-octanethiol]", "note": "Ru(tmm)(CO)₃ → Ru(tmm)(CO)₂* + CO*. Its top is a constrained structure, and no saddle. Somewhere on its path inhibitors have moved across the face, with no barrier calculated for that.", "r²SCAN+rVV10": 0.73, "rev-vdW-DF2": 1.05, "optB88-vdW": 0.71}, {"member": "PhCOOH [benzoic acid]", "note": "Ru(tmm)(CO)₃ → Ru(tmm)(CO)₂* + CO*. Its top is a constrained structure, and no saddle.", "r²SCAN+rVV10": -3.8, "rev-vdW-DF2": -3.24, "optB88-vdW": -3.13}, {"member": "PhNMe₂ [N,N-dimethylaniline]", "note": "Ru(tmm)(CO)₃ → Ru(tmm)(CO)₂* + CO*.", "r²SCAN+rVV10": -4.26, "rev-vdW-DF2": -3.62, "optB88-vdW": -3.47}, {"member": "PhPO₃H₂ [phenylphosphonic acid]", "note": "Ru(tmm)(CO)₃ → Ru(tmm)(CO)₂* + CO*. No top was located."}, {"member": "PhSH [benzenethiol]", "note": "Ru(tmm)(CO)₃ → Ru(tmm)(CO)₂* + CO*. Somewhere on its path inhibitors have moved across the face, with no barrier calculated for that.", "r²SCAN+rVV10": -3.66, "rev-vdW-DF2": -3.12, "optB88-vdW": -3.07}, {"member": "Si(nBu)(OH)₃ [butyltrihydroxysilane]", "note": "Ru(tmm)(CO)₃ → C₇H₅O₃Ru* + H*, by C–H scission.", "r²SCAN+rVV10": 0.65, "rev-vdW-DF2": 1.15, "optB88-vdW": 0.99}, {"member": "Si(nPr)(OMe)₃ [trimethoxy(propyl)silane]", "note": "Ru(tmm)(CO)₃ → Ru(tmm)(CO)₂* + CO*. Somewhere on its path other bonds changed too, or an inhibitor was pushed up.", "r²SCAN+rVV10": -4.03, "rev-vdW-DF2": -3.37, "optB88-vdW": -3.31}, {"member": "Si(nPr)Cl₃ [trichloro(propyl)silane]", "note": "Ru(tmm)(CO)₃ → Ru(tmm)(CO)₂* + CO*. Somewhere on its path inhibitors have moved across the face, with no barrier calculated for that.", "rev-vdW-DF2": -3.26, "optB88-vdW": -3.2}, {"member": "SiMe₂(C₂H₄CF₃)(NMe₂) [(dimethylamino)dimethyl(3,3,3-trifluoropropyl)silane]", "note": "Ru(tmm)(CO)₃ → its products* (Ru–C parted). It's taken to have no barrier, which DFT didn't test."}, {"member": "SiMe₂(NMe₂)₂ [bis(dimethylamino)dimethylsilane]", "note": "Ru(tmm)(CO)₃ → Ru(tmm)(CO)₂* + CO*. Its top is a constrained structure, and no saddle.", "r²SCAN+rVV10": -3.3, "rev-vdW-DF2": -2.7, "optB88-vdW": -2.62}, {"member": "SiMe₂(nBu)(NMe₂) [butyl(dimethylamino)dimethylsilane]", "note": "Ru(tmm)(CO)₃ → Ru(tmm)(CO)₂* + CO*.", "r²SCAN+rVV10": -3.8, "rev-vdW-DF2": -3.18, "optB88-vdW": -3.11}, {"member": "SiMe₂(nOct)(NMe₂) [(dimethylamino)dimethyl(octyl)silane]", "note": "Ru(tmm)(CO)₃ → Ru(tmm)(CO)₃*, between the inhibitors. Its top is a constrained structure, and no saddle.", "r²SCAN+rVV10": -0.41, "rev-vdW-DF2": -0.1, "optB88-vdW": -0.02}, {"member": "SiMe₂(tBu)(NMe₂) [(tert-butyl)(dimethylamino)dimethylsilane]", "note": "Ru(tmm)(CO)₃ → its products* (Ru–C parted). It's taken to have no barrier, which DFT didn't test."}, {"member": "SiMe₂Cl₂ [dichlorodimethylsilane]", "note": "Ru(tmm)(CO)₃ → Ru(tmm)(CO)₂* + CO*. Somewhere on its path inhibitors have moved across the face, with no barrier calculated for that.", "r²SCAN+rVV10": -3.99, "rev-vdW-DF2": -3.43, "optB88-vdW": -3.48}, {"member": "SiMe₃(NMe₂) [(dimethylamino)trimethylsilane]", "note": "Ru(tmm)(CO)₃ → Ru(tmm)(CO)₂* + CO*. It rises to its products."}, {"member": "acetone", "note": "Ru(tmm)(CO)₃ → Ru(tmm)(CO)₃*, between the inhibitors. Its top is a constrained structure, and no saddle. Somewhere on its path inhibitors have moved across the face, with no barrier calculated for that.", "r²SCAN+rVV10": -0.03, "rev-vdW-DF2": 0.24, "optB88-vdW": -0.14}, {"member": "aniline", "note": "Ru(tmm)(CO)₃ → Ru(tmm)(CO)₂* + CO*.", "r²SCAN+rVV10": -3.94, "rev-vdW-DF2": -3.33, "optB88-vdW": -3.19}, {"member": "benzaldehyde", "note": "Ru(tmm)(CO)₃ → C₇H₅O₃Ru* + H*, by C–H scission.", "r²SCAN+rVV10": -0.33, "rev-vdW-DF2": -0.04, "optB88-vdW": -0.03}, {"member": "benzotriazole", "note": "Ru(tmm)(CO)₃ → Ru(tmm)(CO)₂* + CO*.", "r²SCAN+rVV10": -3.84, "rev-vdW-DF2": -3.15, "optB88-vdW": -2.92}, {"member": "butanal", "note": "[C₄H₇O]* + Ru(tmm)(CO)₃ → [C₄H₇O]Ru(tmm)(CO)₂* + CO, where the inhibitor's group is in square brackets. Its top is a constrained structure, and no saddle.", "r²SCAN+rVV10": -0.85, "rev-vdW-DF2": -0.33, "optB88-vdW": -0.45}, {"member": "hexyne [3-hexyne]", "note": "Ru(tmm)(CO)₃ → C₇H₅O₃Ru* + H*, by C–H scission.", "r²SCAN+rVV10": 0.65, "rev-vdW-DF2": 0.92, "optB88-vdW": 0.87}, {"member": "iPrOH [isopropanol]", "note": "Ru(tmm)(CO)₃ → Ru(tmm)(CO)₂* + CO*. Somewhere on its path inhibitors have moved across the face, with no barrier calculated for that.", "r²SCAN+rVV10": -2.91, "rev-vdW-DF2": -2.33, "optB88-vdW": -2.27}, {"member": "imidazole", "note": "Ru(tmm)(CO)₃ → C₇H₅O₃Ru* + H*, by C–H scission. Its top is a constrained structure, and no saddle.", "r²SCAN+rVV10": 0.32, "rev-vdW-DF2": 0.56, "optB88-vdW": 0.38}, {"member": "phenol", "note": "Ru(tmm)(CO)₃ → Ru(tmm)(CO)₂* + CO*.", "r²SCAN+rVV10": -3.75, "rev-vdW-DF2": -3.18, "optB88-vdW": -3.07}, {"member": "pyridine", "note": "Ru(tmm)(CO)₃ → C₇H₅O₃Ru* + H*, by C–H scission. Its top is a constrained structure, and no saddle. Somewhere on its path inhibitors have moved across the face, with no barrier calculated for that.", "r²SCAN+rVV10": 1.94, "rev-vdW-DF2": 2.29, "optB88-vdW": 2.33}, {"member": "tBuCOOH [pivalic acid]", "note": "Ru(tmm)(CO)₃ → C₇H₅O₃Ru* + H*, by C–H scission. Its top is a constrained structure, and no saddle. Somewhere on its path inhibitors have moved across the face, with no barrier calculated for that.", "r²SCAN+rVV10": -0.14, "rev-vdW-DF2": 0.16, "optB88-vdW": -0.14}, {"member": "thiophene", "note": "Ru(tmm)(CO)₃ → C₇H₅O₃Ru* + H*, by C–H scission. Its top is a constrained structure, and no saddle.", "r²SCAN+rVV10": -0.59, "rev-vdW-DF2": -0.28, "optB88-vdW": -0.35}, {"member": "toluidine [p-toluidine]", "note": "Ru(tmm)(CO)₃ → Ru(tmm)(CO)₂* + CO*.", "r²SCAN+rVV10": -3.42, "rev-vdW-DF2": -2.87, "optB88-vdW": -2.73}]}]}